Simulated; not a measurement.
{"material": "R-3m GeSb₂Te₄(0001) on P6₃mc InN(0001)A", "family": "junctions of semiconductors and insulators", "design": {"substrate": "InN", "film": "GeSb2Te4", "fit": 1}, "method": "One abrupt interface between two stoichiometric slabs in vacuum, at 0 K, with the film strained to the substrate. Indices are on the axes of each space group's standard setting. Each crystal was relaxed beforehand in r²SCAN+rVV10 in VASP. The learned potential PET-MAD ranked its faces and endings, and with D3 chose the arrangement, and but for magnetic metals and some other magnets set the film's thinning and inner displacements and each slab's far face, which DFT holds as they are. r²SCAN+rVV10 in our DFT code (PAW, 480 eV, dipole correction) relaxed up to 6 Å on each side of the interface, and the same atoms of each slab alone, for up to three pairs of endings. The values are those of the pair with the highest work of separation less the cost of its two cuts, which is the potential's less what the bare slabs gain in DFT. Band edges are those of the unstrained bulk crystals in HSE06, plus any spin–orbit shift, lined up by the atoms' potentials in each slab's middle, and followed to the interface along any field there. The spin–orbit shifts of InN and GeSb₂Te₄ are HSE06's own, on that build. They're how far the whole zone's edges move, against the mean potential, when the coupling is turned on.", "check_against_measurements": {"summary": "The valence offsets were compared with published measurements on 103 pairs, whatever face was measured, and the conduction offsets on 40, many of them derived from measured gaps. They were 0.91 and 0.93 eV off (root mean square). Half of the valence offsets were within 0.38 eV, but 19 missed by over 1 eV, and the worst by 3.9 eV. Sorted afterwards, those with a face that is said to be made neutral by a partly filled plane, or with a warning of a field, did no better than predicting no change, and those with a gap of over 6 eV were about 1.2 eV off. The work and the dipole are unchecked. About a fifth of the library was added after this comparison: most of its magnets, ordered alloys and semimetals, every crystal of over 24 atoms, and those with Pr, Nd or a noble gas.", "properties": {"valence offset": {"bar": "missed, with a mean error in a change of 0.92 eV, against a bar of 0.35 and 1.76 for predicting no change", "least_change_taken_as_resolved": "0.95 eV"}, "conduction offset": {"bar": "missed, with a mean error in a change of 0.70 eV, against a bar of 0.35 and 1.42 for predicting no change", "least_change_taken_as_resolved": "0.95 eV"}}}, "known_limit": "Our DFT code often warns that a k-mesh, which is shifted off Γ, lacks the crystal's symmetry. For 107 bulk crystals with that warning, the HSE06 gaps were within 0.1 eV of VASP's. Its effect on the slabs is untested.", "warnings": ["GeSb₂Te₄ is a small ordered cell, which stands for a crystal whose mixed atoms are usually disordered. Its gap and band edges may differ from a random one's by a few tenths of an eV.", "Nothing tests how far the two crystals would react in time, or whether this interface could be grown. Other faces, endings or oxygen contents can give very different values."], "caution": "Some of these results are doubtful; see the notes after them.", "substrate": {"formula": "InN", "space_group": "P6_3mc", "lattice_lengths_A": [3.54, 3.54, 5.723], "face": "(0001)A", "cells_in_the_ending": 4, "outer_planes_before_relaxing": "N, In₄ at 2.2 Å, N₄ at 2.9 Å", "on_the_relaxed_bare_face": "each element's outermost atom lies at a depth of 0.0 Å for N and 1.2 Å for In", "hse06_gap_eV": 0.68, "r2scan_rvv10_gap_without_spin_orbit_coupling_eV": 0.04, "spin_orbit_coupling_included": true, "bare_ionisation_energy_eV": null, "bare_electron_affinity_eV": null}, "film": {"formula": "GeSb2Te4", "space_group": "R-3m", "lattice_lengths_A": [4.26, 4.26, 41.25], "face": "(0001)", "cells_in_the_ending": 1, "outer_planes_before_relaxing": "Te, Sb at 1.7 Å", "on_the_relaxed_bare_face": "each element's outermost atom lies at a depth of 0.0 Å for Te, 1.8 Å for Sb and 5.6 Å for Ge", "note": "The lattice lengths are the unstrained crystal's, and the bare levels the strained film's.", "hse06_gap_eV": 0.12, "r2scan_rvv10_gap_without_spin_orbit_coupling_eV": 0.31, "spin_orbit_coupling_included": true, "bare_ionisation_energy_eV": 4.38, "bare_electron_affinity_eV": 4.25}, "fit": "3 cells of GeSb₂Te₄(0001) on 4 of InN(0001)A, with [1-100] along [11-20], in 43.4 Å² and 106 atoms; the film is strained by −4.0% and −4.0% in the plane and +4.2% along its normal", "values": {"valence_offset_eV": null, "conduction_offset_eV": null, "work_of_separation_J_per_m2": 1.07, "shortest_distance_across_A": 2.03, "interface_dipole_eV": null, "alignment": null}, "standard_errors": {"valence_offset_eV": null, "conduction_offset_eV": null, "interface_dipole_eV": null}, "definitions": {"valence_offset_eV": "The film's valence edge less the substrate's.", "conduction_offset_eV": "The film's conduction edge less the substrate's.", "work_of_separation_J_per_m2": "The energy to part the interface into two relaxed slabs, with the film still strained.", "shortest_distance_across_A": "The shortest distance between an atom of the substrate and one of the film.", "interface_dipole_eV": "How far joining raises the film's levels against the substrate's, from where a common vacuum level puts them.", "standard_errors": "Rough allowances for tied endings, a field in a slab, charge in r²SCAN's bands or a semimetal's gap on the k-mesh. They aren't statistical, and leave out the method's own error."}, "search": ["the learned potential PET-MAD, with D3's dispersion, relaxed 32 placings of 2 pairs of endings, and has a work of separation of 1.00 J/m² for this one", "InN(0001)A is made neutral by a partly filled outer plane, and ends, before relaxing and in 4 cells of its face, in N, In₄ at 2.2 Å, N₄ at 2.9 Å", "GeSb₂Te₄ ends, before relaxing and in one cell of its face, in Te, Sb at 1.7 Å"], "other_endings": null, "bonding": "shortest distance across 2.03 Å (Sb–N, the film's atom first); contacts within 1.17 times their covalent radii and 0.7 Å of both atoms' shortest: Sb–N 2.3 per nm² at 2.03 Å, Te–N 2.3 per nm² at 2.07 Å, Te–In 2.3 per nm² at 2.91 Å", "structure": {"cell_A": [[7.081, 0.0, 0.0], [-3.54, 6.132, 0.0], [0.0, 0.0, 64.0]], "symbols": "N N N In In In In N N N N In In In In N N N N In In In In N N N N In In In In N N N N In In In In N N N N In In In In N N N N In In In In N N N N In In In In N Te Sb Te Ge Te Sb Te Te Sb Te Ge Te Sb Te Te Sb Te Ge Te Sb Te Te Sb Te Ge Te Sb Te Te Sb Te Ge Te Sb Te Te Sb Te Ge Te Sb Te", "substrate_atoms": 64, "positions_from_the_learned_potential_A": [[1.8, 5.08, 7.46], [3.54, 2.08, 7.46], [-1.8, 5.09, 7.46], [5.12, 0.9, 8.07], [3.54, 4.08, 8.04], [1.97, 0.91, 8.08], [-0.0, 4.3, 8.07], [5.32, 1.03, 10.23], [3.54, 4.09, 10.26], [1.76, 1.03, 10.23], [0.0, 4.07, 10.23], [1.79, 5.1, 10.91], [3.54, 2.06, 10.91], [-1.79, 5.1, 10.91], [0.0, 2.04, 10.93], [1.77, 5.11, 13.08], [3.54, 2.04, 13.08], [-1.77, 5.11, 13.08], [-0.0, 2.04, 13.08], [5.31, 1.02, 13.77], [3.54, 4.09, 13.77], [1.77, 1.02, 13.77], [-0.0, 4.09, 13.77], [5.31, 1.02, 15.94], [3.54, 4.09, 15.94], [1.77, 1.02, 15.94], [-0.0, 4.09, 15.94], [1.77, 5.11, 16.63], [3.54, 2.04, 16.63], [-1.77, 5.11, 16.63], [-0.0, 2.04, 16.63], [1.77, 5.11, 18.8], [3.54, 2.04, 18.8], [-1.77, 5.11, 18.8], [-0.0, 2.04, 18.8], [5.31, 1.02, 19.5], [3.54, 4.09, 19.5], [1.77, 1.02, 19.5], [-0.0, 4.09, 19.5], [5.31, 1.02, 21.66], [3.54, 4.09, 21.66], [1.77, 1.02, 21.66], [-0.0, 4.09, 21.66], [1.77, 5.11, 22.36], [3.54, 2.04, 22.36], [-1.77, 5.11, 22.36], [-0.0, 2.04, 22.36], [1.77, 5.12, 24.55], [3.54, 2.05, 24.55], [-1.76, 5.09, 24.54], [0.0, 2.05, 24.54], [5.31, 1.03, 25.18], [3.54, 4.1, 25.16], [1.77, 1.0, 25.15], [0.01, 4.09, 25.2], [5.31, 1.04, 27.4], [3.54, 4.11, 27.37], [1.76, 0.98, 27.33], [0.03, 4.09, 27.42], [1.79, 5.12, 28.06], [3.51, 2.04, 27.95], [-1.76, 5.1, 28.03], [0.01, 2.03, 28.04], [0.42, 1.77, 30.12], [2.69, 0.06, 56.54], [1.51, 2.1, 54.77], [3.86, 2.1, 52.68], [2.68, 0.06, 50.96], [1.5, 2.1, 49.2], [0.33, 0.06, 47.11], [2.69, 0.06, 45.34], [1.5, 2.1, 42.25], [3.86, 2.1, 40.47], [2.68, 0.06, 38.38], [1.5, 2.1, 36.63], [0.31, 0.06, 34.89], [2.65, 0.13, 32.99], [2.36, 2.21, 30.62], [-0.85, 2.1, 56.54], [-2.03, 4.15, 54.77], [0.32, 4.15, 52.68], [-0.86, 2.1, 50.96], [-2.04, 4.15, 49.2], [3.87, 2.1, 47.11], [-0.85, 2.1, 45.34], [-2.04, 4.14, 42.25], [0.32, 4.14, 40.47], [-0.86, 2.1, 38.38], [-2.04, 4.14, 36.63], [3.93, 2.08, 34.9], [-0.69, 2.01, 31.79], [-2.08, 4.37, 30.86], [2.69, 4.14, 56.54], [5.05, 0.06, 54.77], [0.32, 0.06, 52.68], [2.68, 4.14, 50.96], [5.04, 0.06, 49.2], [0.33, 4.15, 47.11], [2.69, 4.15, 45.34], [5.04, 0.06, 42.25], [0.32, 0.06, 40.47], [2.68, 4.14, 38.38], [5.04, 0.06, 36.63], [0.3, 4.15, 34.83], [2.67, 4.14, 33.04], [1.38, 5.84, 30.94]], "relaxed_positions_A": [[1.8, 5.08, 7.46], [3.54, 2.08, 7.46], [-1.8, 5.09, 7.46], [5.12, 0.9, 8.07], [3.54, 4.08, 8.04], [1.97, 0.91, 8.08], [-0.0, 4.3, 8.07], [5.32, 1.03, 10.23], [3.54, 4.09, 10.26], [1.76, 1.03, 10.23], [0.0, 4.07, 10.23], [1.79, 5.1, 10.91], [3.54, 2.06, 10.91], [-1.79, 5.1, 10.91], [0.0, 2.04, 10.93], [1.77, 5.11, 13.08], [3.54, 2.04, 13.08], [-1.77, 5.11, 13.08], [0.0, 2.04, 13.08], [5.31, 1.02, 13.77], [3.54, 4.09, 13.77], [1.77, 1.02, 13.77], [0.0, 4.09, 13.77], [5.31, 1.02, 15.94], [3.54, 4.09, 15.94], [1.77, 1.02, 15.94], [0.0, 4.09, 15.94], [1.77, 5.11, 16.63], [3.54, 2.04, 16.63], [-1.77, 5.11, 16.63], [0.0, 2.04, 16.63], [1.77, 5.11, 18.8], [3.54, 2.04, 18.8], [-1.77, 5.11, 18.8], [0.0, 2.04, 18.8], [5.31, 1.02, 19.5], [3.54, 4.09, 19.5], [1.77, 1.02, 19.5], [0.0, 4.09, 19.5], [5.31, 1.02, 21.66], [3.54, 4.09, 21.66], [1.77, 1.02, 21.66], [0.0, 4.09, 21.66], [1.77, 5.11, 22.36], [3.54, 2.04, 22.36], [-1.77, 5.11, 22.36], [0.0, 2.04, 22.36], [1.78, 5.07, 24.53], [3.56, 1.98, 24.54], [-1.74, 5.07, 24.51], [-0.01, 1.99, 24.54], [5.32, 0.96, 25.24], [3.56, 4.05, 25.15], [1.77, 0.97, 25.19], [0.01, 4.04, 25.21], [5.3, 0.88, 27.47], [3.6, 4.01, 27.29], [1.76, 0.92, 27.36], [0.01, 3.99, 27.39], [1.81, 4.94, 28.1], [3.53, 1.96, 27.99], [-1.75, 5.03, 28.05], [-0.01, 1.94, 28.11], [0.51, 2.01, 30.18], [2.54, 0.22, 56.79], [1.37, 2.27, 55.02], [3.72, 2.27, 52.93], [2.54, 0.22, 51.21], [1.36, 2.27, 49.45], [0.18, 0.22, 47.36], [2.54, 0.22, 45.59], [1.36, 2.26, 42.5], [3.72, 2.26, 40.72], [2.54, 0.22, 38.63], [1.36, 2.26, 36.88], [0.16, 0.21, 35.18], [2.35, 0.64, 33.09], [2.29, 3.07, 30.33], [-1.0, 2.26, 56.79], [-2.17, 4.31, 55.02], [0.18, 4.31, 52.93], [-1.0, 2.26, 51.21], [-2.18, 4.31, 49.45], [3.73, 2.27, 47.36], [-1.0, 2.27, 45.59], [-2.18, 4.31, 42.5], [0.18, 4.31, 40.72], [-1.0, 2.27, 38.63], [-2.18, 4.31, 36.88], [3.78, 2.23, 35.18], [-0.42, 2.36, 31.95], [-2.02, 4.72, 30.94], [2.54, 4.31, 56.79], [4.91, 0.22, 55.02], [0.18, 0.22, 52.93], [2.54, 4.31, 51.21], [4.9, 0.22, 49.45], [0.18, 4.31, 47.36], [2.54, 4.31, 45.59], [4.9, 0.22, 42.5], [0.18, 0.22, 40.72], [2.54, 4.31, 38.63], [4.9, 0.22, 36.88], [0.18, 4.31, 35.13], [2.48, 4.42, 33.37], [1.24, 6.47, 31.43]], "largest_force_eV_per_A": 0.044}, "notes_on_the_results": {"warnings": ["The slab of InN carries a field. The values are less sure for that.", "Alone, the slab of InN has states deep in its gap, as a face that isn't fully reconstructed does. Its bare levels, the dipole and the work may therefore be far from a real surface's, and so may the line-up where the crystals hardly bond.", "r²SCAN all but closes InN's gap, so its edges are less sure.", "Spin–orbit coupling may close or invert GeSb₂Te₄'s gap, so its edges may be out by a few tenths of an eV.", "The joined cell has rearranged, moving an atom of Te in GeSb₂Te₄ by 1.5 Å, and another search could end elsewhere.", "Alone, the slab of InN has rearranged, moving an atom of N by 2.2 Å. Its bare levels are that slab's, and the work is measured against it.", "The comparison with measurements had no search of the whole zone, and took every spin–orbit shift from r²SCAN, so it doesn't test how the edges of InN and GeSb₂Te₄ are found here."], "why_null": "Values of valence_offset_eV, conduction_offset_eV, interface_dipole_eV, alignment, other_endings, bare_ionisation_energy_eV and bare_electron_affinity_eV that aren't known to be sound are left out."}, "run_times": ["structure search with the learned potential PET-MAD and D3 (106 atoms): 157 s on 16 vCPUs (Intel Xeon).", "r²SCAN+rVV10 potentials and edges of a bulk crystal in our DFT code, 2 runs (4 to 7 atoms): 4 to 18 s each on 16 vCPUs (AMD EPYC, Intel Xeon).", "HSE06 band edges of a bulk crystal in our DFT code, 2 runs (4 to 7 atoms): 6 to 31 s each on 16 vCPUs (AMD EPYC).", "r²SCAN+rVV10 relaxation of a slab in our DFT code, 5 runs (42 to 106 atoms): 85 to 1,099 s each on 16 vCPUs (AMD EPYC, Intel Xeon).", "r²SCAN+rVV10 single point of a slab in our DFT code, 5 runs (42 to 106 atoms): 31 to 431 s each on 16 vCPUs (AMD EPYC, Intel Xeon).", "HSE06 band edges of InN, at listed points and over the zone, in our DFT code (4 atoms): 10 s on 16 vCPUs (AMD EPYC).", "HSE06 band edges of InN over the zone, without and with spin–orbit coupling, each started from r²SCAN, in our DFT code (4 atoms): 100 s on 16 vCPUs (Intel Xeon).", "HSE06 band edges of GeSb₂Te₄, at listed points and over the zone, in our DFT code (7 atoms): 35 s on 16 vCPUs (Intel Xeon).", "HSE06 band edges of GeSb₂Te₄ over the zone, without and with spin–orbit coupling, each started from r²SCAN, in our DFT code (7 atoms): 131 s on 16 vCPUs (Intel Xeon)."]}